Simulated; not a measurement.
{"formula": "Sr(H2S)(SH)2", "space_group": "Pmc2_1", "property": "Bader charges", "method": {"name": "r²SCAN+rVV10, with Bader's analysis of the density", "program": "our DFT code", "known_error": "In our tests on over 100 crystals, our DFT code's and VASP's mean charges of an element differed by 0.01 e in the median, and by about 0.3 e at most, in perchlorates, where our DFT code's match a calculation with all the electrons."}, "notes": ["Sites are numbered by element in the order of the structure's list, and are given only where an element's atoms differ by 0.05 e or more.", "A Bader charge is not an oxidation state: in a salt it's usually smaller, and in an alloy it also counts how the atoms share the space.", "Our own script averages the atoms' charges, and gives any maximum of the density on a bond between two like atoms of a non-metal or metalloid to those atoms.", "The remaining notes are on the crystal's structure and ground state.", "The gap in r²SCAN+rVV10 is typically 20 to 30% too narrow, by our tests."], "structure": {"cell": {"a": 4.279, "b": 7.86, "c": 8.054}, "sites": [["Sr", "2a", 0, 0.126, 0], ["H", "2b", 0.5, 0.2094, 0.346], ["H", "2b", 0.5, 0.4674, 0.8557], ["H", "4c", 0.2274, 0.3735, 0.5926], ["S", "2a", 0, 0.2558, 0.6308], ["S", "2b", 0.5, 0.0525, 0.2794], ["S", "2b", 0.5, 0.3997, 0.0093]], "relaxed_in": "r²SCAN+rVV10", "starting_structure": "a guess, made by putting other elements into another crystal's structure, and relaxing or resizing it with learned potentials"}, "values": {"mean_charges_e": {"Sr": 1.57, "H": 0.04, "S": -0.57}, "charges_of_unlike_sites_e": {"H1": -0.04, "H2": -0.05, "H3": 0.12, "S1": -0.35, "S2": -0.73, "S3": -0.64}, "mean_basin_volumes_Å3": {"Sr": 19.0, "H": 6.1, "S": 29.8}}, "ground_state": {"method": "r²SCAN+rVV10", "program": "our DFT code", "energy_above_hull_meV_per_atom": 0, "magnetic_order": "none"}, "run_times": {"this_property": ["Our DFT code, r²SCAN+rVV10 single point with Bader charges (16 atoms, 160 k-points): 13 s on 16 vCPUs (Intel Xeon)."]}}